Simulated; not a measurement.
{"material": "perovskite SrZrO₃ with 4 Sn for Zr in 8 formula units, with its cations in a quasi-random order, stress-free", "wanted": "its energy against competing phases", "series": ["perovskite SrMO₃ with 4 Sn for M in 8 formula units, with its cations in a quasi-random order, stress-free: M changes", "perovskite SrZrO₃ with 4 M for Zr in 8 formula units, with its cations in a quasi-random order, stress-free: M changes", "perovskite SrZrO₃ with n times 1 Sn for Zr, with its cations in a quasi-random order, stress-free: the share changes", "perovskite AZrO₃ with 4 Sn for Zr in 8 formula units, with its cations in a quasi-random order, stress-free: A changes"], "method": "Plane-wave PAW DFT in VASP 6.6.1 (a patched build, r10), at 0 K and without spin, in a neutral periodic cell, Sr₈Zr₄Sn₄O₂₄. It has a cutoff of 600 eV, mostly the GW potentials, a correction for Pulay stress, and 8 k-points, moved a quarter of a step off Γ. Its cations' order is the one in that cell whose pair correlations are nearest to a random alloy's. The learned potential PET-MAD searched for distortions from 34 shaken starts, and PBEsol relaxed its lowest minimum. As the cell repeats, its added Sn atoms form an endless network of sites under 4 Å apart. Each functional relaxed the atoms and the lattice itself, and went on downhill wherever a vibration at Γ was unstable, alone or with a strain, whose stiffness was taken from the learned potential. So only distortions with this cell's period were tried. Each other phase has its own search and relaxations, in a cell and on a k-mesh of its own. HSE06's energies are for the r²SCAN+rVV10 structures, as PBEsol's on a fine k-mesh plus the hybrid's change from it on a coarse one.", "definitions": "A formula unit is that of the undoped host, SrZrO₃, with its share of any added or missing atoms. Energies have no zero-point or thermal part, and no surfaces. A cell's framework is the bonds of the cations on Zr's sites, up to 1.3 times each one's mean length. The cell counts as its phase while it keeps most of the ideal framework's bonds, gains few others, and keeps roughly its shape, so it may be tilted, distorted, or rebuilt around a dopant. Coordinations are Hoppe's effective ones. Other compounds of these elements, which weren't tried, may lie lower.", "known_errors": ["These energies have no check against measurements for such oxides.", "In four cases, finer k-meshes moved these energies by up to 1.5 meV per formula unit (6% of that difference), and HSE06's by up to 4 meV (1% of that one).", "A doped cell is one arrangement, and not an average over them. So the arrangement, and the cell's shape, can decide the sign of a change, and of a trend with the share.", "The learned potential slightly favours polar forms. Of the first 135 cells that were searched again from another seed, two ended lower, by 1 and 4 meV per formula unit. "], "a_formula_unit_could_split_into": {"perovskite SrZrO₃": 0.5, "perovskite SrSnO₃": 0.5}, "its energy over the compounds into which it could split, in meV per formula unit": {"r²SCAN+rVV10": -39.2, "PBEsol": -45.3, "LDA": -45.8, "HSE06": -37.6, "methods_agree_on_the_sign": "yes"}, "each_phase_in_r²SCAN+rVV10": {"perovskite": {"space_group": "P-1", "a_b_c_A": [4.071, 4.073, 4.065], "volume_per_formula_unit_A3": 67.4, "mean_bond_A_and_coordination": {"Sr": [2.683, 8.2], "Zr": [2.086, 6.0], "Sn": [2.064, 6.0]}, "framework's_bonds": {"ideal": 48, "lost": 0, "new": 0}, "largest_shift_from_an_ideal_site_A": 0.46, "HSE06_gap_eV": 5.03}, "perovskite SrZrO₃": {"space_group": "Pnma", "a_b_c_A": [4.103, 4.103, 4.095], "volume_per_formula_unit_A3": 68.93, "mean_bond_A_and_coordination": {"Sr": [2.671, 7.8], "Zr": [2.097, 6.0]}, "framework's_bonds": {"ideal": 24, "lost": 0, "new": 0}, "largest_shift_from_an_ideal_site_A": 0.45, "HSE06_gap_eV": 5.35}, "perovskite SrSnO₃": {"space_group": "Pnma", "a_b_c_A": [4.039, 4.039, 4.034], "volume_per_formula_unit_A3": 65.81, "mean_bond_A_and_coordination": {"Sr": [2.672, 8.4], "Sn": [2.057, 6.0]}, "framework's_bonds": {"ideal": 24, "lost": 0, "new": 0}, "largest_shift_from_an_ideal_site_A": 0.4, "HSE06_gap_eV": 3.63}}, "run_times": ["a search with the learned potential PET-MAD, 3 runs (20 to 40 atoms): 63 to 106 s each on 16 vCPUs (AMD EPYC, Intel Xeon).", "PBEsol relaxation in VASP, 2 runs (40 atoms): 233 to 545 s each on 32 vCPUs (AMD EPYC).", "PBEsol forces on displaced atoms in VASP, 8 runs (40 atoms): 1,559 to 2,510 s each on 32 vCPUs (AMD EPYC, Intel Xeon).", "r²SCAN+rVV10 relaxation in VASP (40 atoms): 1,228 s on 32 vCPUs (AMD EPYC).", "PBEsol permittivity and Born charges by perturbation theory in VASP, 2 runs (40 atoms): 2,346 to 3,030 s each on 32 vCPUs (AMD EPYC).", "r²SCAN+rVV10 forces on displaced atoms in VASP, 6 runs (40 atoms): 1,024 to 1,508 s each on 32 vCPUs (AMD EPYC, Intel Xeon).", "r²SCAN+rVV10 relaxation under constant forces in VASP (40 atoms): 1,655 s on 32 vCPUs (Intel Xeon).", "r²SCAN+rVV10 levels on a fine mesh in VASP (40 atoms): 863 s on 32 vCPUs (AMD EPYC).", "PBEsol relaxation under constant forces in VASP (40 atoms): 228 s on 32 vCPUs (Intel Xeon).", "PBEsol levels on a fine mesh in VASP, 2 runs (40 atoms): 683 to 732 s each on 32 vCPUs (AMD EPYC).", "LDA relaxation in VASP (40 atoms): 509 s on 32 vCPUs (AMD EPYC).", "LDA forces on displaced atoms in VASP, 5 runs (40 atoms): 298 to 918 s each on 32 vCPUs (AMD EPYC, Intel Xeon).", "LDA permittivity and Born charges by perturbation theory in VASP (40 atoms): 4,819 s on 32 vCPUs (AMD EPYC).", "LDA relaxation under constant forces in VASP (40 atoms): 447 s on 32 vCPUs (AMD EPYC).", "LDA levels on a fine mesh in VASP (40 atoms): 392 s on 32 vCPUs (Intel Xeon).", "HSE06 single point in VASP, 3 runs (20 to 40 atoms): 479 to 1,695 s each on 32 vCPUs (AMD EPYC, Intel Xeon).", "dielectric-dependent hybrid single point in VASP (40 atoms): 1,022 s on 32 vCPUs (AMD EPYC).", "PBEsol relaxation in VASP, 4 runs (20 atoms): 110 to 254 s each on 16 vCPUs (AMD EPYC, Intel Xeon).", "PBEsol forces on displaced atoms in VASP, 4 runs (20 atoms): 511 to 1,072 s each on 16 vCPUs (AMD EPYC, Intel Xeon).", "r²SCAN+rVV10 relaxation in VASP, 2 runs (20 atoms): 648 to 877 s each on 16 vCPUs (AMD EPYC).", "PBEsol permittivity and Born charges by perturbation theory in VASP, 2 runs (20 atoms): 721 to 2,349 s each on 16 vCPUs (AMD EPYC).", "r²SCAN+rVV10 forces on displaced atoms in VASP, 5 runs (20 atoms): 715 to 982 s each on 16 vCPUs (AMD EPYC, Intel Xeon).", "LDA relaxation in VASP, 2 runs (20 atoms): 261 to 265 s each on 16 vCPUs (AMD EPYC).", "LDA forces on displaced atoms in VASP, 4 runs (20 atoms): 176 to 689 s each on 16 vCPUs (AMD EPYC).", "PBEsol levels on a fine mesh in VASP, 2 runs (20 atoms): 223 to 277 s each on 16 vCPUs (AMD EPYC)."]}